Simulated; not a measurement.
{"material": "Pm-3m RuAl(100) on P-3m1 Ba₅Nb₄O₁₅(0001)", "family": "metals on semiconductors and insulators", "design": {"substrate": "Ba5Nb4O15", "film": "RuAl", "fit": 1}, "method": "One abrupt interface between two stoichiometric slabs in vacuum, at 0 K, with the film strained to the substrate. Indices are on the axes of each space group's standard setting. Each crystal was relaxed beforehand in r²SCAN+rVV10 in VASP. The learned potential PET-MAD ranked its faces and endings, and with D3 chose the arrangement, and but for magnetic metals and some other magnets set the film's thinning and inner displacements and each slab's far face, which DFT holds as they are. r²SCAN+rVV10 in our DFT code (PAW, 480 eV, dipole correction) relaxed up to 6 Å on each side of the interface, and the same atoms of each slab alone, for up to three pairs of endings. The values are those of the pair with the highest work of separation less the cost of its two cuts, which is the potential's less what the bare slabs gain in DFT. Band edges are those of the unstrained bulk crystals in HSE06, plus any spin–orbit shift from r²SCAN in VASP, lined up by the atoms' potentials in each slab's middle, and followed to the interface along any field there.", "check_against_measurements": {"summary": "The barriers were compared with published measurements on 249 pairs, whatever face was measured and with a pair's two barriers related by its measured gap, and were 0.45 eV off for electrons and 0.53 for holes (root mean square), with the largest misses on wide gaps. Their differences between two substrates under one metal beat predicting none, though for electrons only narrowly without the gaps of over 5 eV, but those between two metals on one substrate didn't: they were 0.44 eV off against 0.38, though 70% of those measured at 0.2 eV or more had the right sign. The works were compared with those of 62 pairs, mostly from liquid drops on ceramics or glass and then raised by 28% (the median by which the solid metals' calculated surface energies exceed their liquids' measured surface tensions), and were 0.76 J/m² too high on average, most of all on nitrides, SiC and diamond, and their differences were worse than predicting none (1.04 against 0.54 J/m²). The dipole is unchecked. Where two metals' barriers were calculated to differ by 0.65 eV or more, the measured difference was typically a third of that, so a ranking of metals is the calculation's, and may not hold in real contacts. The 25 electron barriers that were calculated at 0.6 eV or less, with 1.5 eV or more for holes, were 0.5 eV too low on average. About a fifth of the library was added after this comparison: most of its magnets, ordered alloys and semimetals, every crystal of over 24 atoms, and those with Pr, Nd or a noble gas. Eleven electron barriers with those metals, seven of them Cr's, were then 0.77 eV off, or 0.43 without Cr on BN, which was 2.2 eV too low. Three more were stopped unfinished.", "properties": {"electron barrier": {"bar": "missed, with an error in a change of substrate of 0.63 eV, against a bar of 0.40 and 1.31 for predicting no change", "least_change_taken_as_resolved": "0.65 eV"}, "hole barrier": {"bar": "missed, with an error in a change of substrate of 0.80 eV, against a bar of 0.40 and 1.71 for predicting no change", "least_change_taken_as_resolved": "0.8 eV"}}, "failed": {"a barrier's change between two metals on one substrate": "an error of 0.44 eV, against a bar of 0.40 and 0.38 for predicting no change", "work of separation": "an error in a change of 1.04 J/m², against a bar of 0.45 and 0.54 for predicting no change"}}, "known_limit": "Against measurements of liquid metals on crystals with a gap, this method's works of separation did worse than predicting no change. They are those of ideal, clean faces, and can be many times the measured ones, above all on diamond, SiC and nitrides.", "warnings": ["Nothing tests how far the two crystals would react in time, or whether this interface could be grown. Other faces, endings or oxygen contents can give very different values."], "caution": "Some of these results are doubtful; see the notes after them.", "substrate": {"formula": "Ba5Nb4O15", "space_group": "P-3m1", "lattice_lengths_A": [5.789, 5.789, 11.753], "face": "(0001)", "cells_in_the_ending": 1, "outer_planes_before_relaxing": "Ba, O₃ at 0.5 Å, Nb at 1.3 Å, BaO₃ at 2.7 Å", "on_the_relaxed_bare_face": "each element's outermost atom lies at a depth of 0.0 Å for Ba, 0.3 Å for O and 1.1 Å for Nb", "hse06_gap_eV": 4.1, "r2scan_rvv10_gap_without_spin_orbit_coupling_eV": 3.18, "spin_orbit_coupling_included": true, "bare_ionisation_energy_eV": 5.95, "bare_electron_affinity_eV": 1.85}, "film": {"formula": "RuAl", "space_group": "Pm-3m", "lattice_lengths_A": [2.979, 2.979, 2.979], "face": "(100)", "cells_in_the_ending": 1, "outer_planes_before_relaxing": "Ru, Al at 1.5 Å, Ru at 3.0 Å", "on_the_relaxed_bare_face": "each element's outermost atom lies at a depth of 0.0 Å for Ru and 1.2 Å for Al", "note": "The lattice lengths are the unstrained crystal's, and the bare levels the strained film's.", "bare_work_function_eV": 4.53}, "fit": "10 cells of RuAl(100) on 3 of Ba₅Nb₄O₁₅(0001), with [001] along [11-20], in 87.1 Å² and 224 atoms; the film is strained by +1.0% and −2.8% in the plane and +1.1% along its normal", "values": {"electron_barrier_eV": 0.22, "hole_barrier_eV": 3.88, "work_of_separation_J_per_m2": 1.25, "shortest_distance_across_A": 2.17, "interface_dipole_eV": 2.47}, "standard_errors": {"electron_barrier_eV": 0.2, "hole_barrier_eV": 0.2, "interface_dipole_eV": 0.2}, "definitions": {"electron_barrier_eV": "The substrate's conduction edge less the Fermi level.", "hole_barrier_eV": "The Fermi level less the substrate's valence edge.", "work_of_separation_J_per_m2": "The energy to part the interface into two relaxed slabs, with the film still strained.", "shortest_distance_across_A": "The shortest distance between an atom of the substrate and one of the film.", "interface_dipole_eV": "How far joining raises the film's levels against the substrate's, from where a common vacuum level puts them.", "standard_errors": "Rough allowances for tied endings, a field in a slab, charge in r²SCAN's bands or a semimetal's gap on the k-mesh. They aren't statistical, and leave out the method's own error."}, "search": ["the learned potential PET-MAD, with D3's dispersion, relaxed 32 placings of 2 pairs of endings, and has a work of separation of 1.31 J/m² for this one", "Ba₅Nb₄O₁₅ ends, before relaxing and in one cell of its face, in Ba, O₃ at 0.5 Å, Nb at 1.3 Å, BaO₃ at 2.7 Å", "RuAl ends, before relaxing and in one cell of its face, in Ru, Al at 1.5 Å, Ru at 3.0 Å"], "other_endings": ["in the same DFT with RuAl ending in Al, Ru at 1.5 Å, Al at 3.0 Å, which ranks 0.34 J/m² behind: electron barrier 0.27 eV, hole barrier 3.83 eV, dipole +1.06 eV and work of separation 0.97 J/m², with a bare work function of 3.18 eV for RuAl and Al–O nearest across (its joined cell's furthest atom, of Ba, moved 0.71 Å; less sure, for charge in r²SCAN's own bands)"], "bonding": "shortest distance across 2.17 Å (Ru–O, the film's atom first); contacts within 1.17 times their covalent radii and 0.7 Å of both atoms' shortest: Ru–O 6.9 per nm² at 2.17–2.24 Å, Ru–Ba 4.6 per nm² at 2.92–3.00 Å, Al–Ba 1.1 per nm² at 3.55 Å", "structure": {"cell_A": [[5.789, 0.0, 0.0], [-2.894, 15.04, 0.0], [0.0, 0.0, 48.0]], "symbols": "Ba O O O Nb Ba O O O Nb Ba O O O Nb O O O Ba Nb O O O Ba Ba O O O Nb Ba O O O Nb Ba O O O Nb O O O Ba Nb O O O Ba Ba O O O Nb Ba O O O Nb Ba O O O Nb O O O Ba Nb O O O Ba Ba O O O Nb Ba O O O Nb Ba O O O Nb O O O Ba Nb O O O Ba Ba O O O Nb Ba O O O Nb Ba O O O Nb O O O Ba Nb O O O Ba Ba O O O Nb Ba O O O Nb Ba O O O Nb O O O Ba Nb O O O Ba Al Ru Al Ru Al Ru Al Ru Al Ru Al Ru Al Ru Al Ru Al Ru Al Ru Al Ru Al Ru Al Ru Al Ru Al Ru Al Ru Al Ru Al Ru Al Ru Al Ru Al Ru Al Ru Al Ru Al Ru Al Ru Al Ru Al Ru Al Ru Al Ru Al Ru Al Ru Al Ru Al Ru Al Ru Al Ru Al Ru Al Ru Al Ru Al Ru Al Ru", "substrate_atoms": 144, "positions_from_the_learned_potential_A": [[0.0, 3.35, 7.13], [2.9, 3.38, 7.39], [1.41, 0.83, 7.38], [4.37, 0.81, 7.39], [5.79, 0.0, 8.2], [2.89, 1.67, 9.44], [-0.0, 1.72, 9.7], [1.41, 4.15, 9.7], [4.38, 4.16, 9.7], [0.0, 3.34, 10.74], [0.0, 0.0, 11.97], [4.34, 2.51, 11.97], [1.45, 2.51, 11.97], [-0.0, 5.01, 11.97], [2.89, 1.67, 13.21], [2.89, 3.32, 14.24], [1.47, 0.85, 14.24], [4.32, 0.85, 14.24], [-0.0, 3.34, 14.43], [0.0, 0.0, 15.71], [-0.0, 1.65, 16.53], [1.47, 4.19, 16.53], [4.32, 4.19, 16.53], [2.89, 1.67, 17.01], [-0.0, 3.34, 18.69], [2.89, 3.37, 19.17], [1.43, 0.82, 19.17], [4.36, 0.82, 19.17], [0.0, 0.0, 19.99], [2.89, 1.67, 21.27], [-0.0, 1.7, 21.47], [1.43, 4.17, 21.47], [4.36, 4.17, 21.47], [-0.0, 3.34, 22.49], [0.0, 0.0, 23.73], [4.34, 2.51, 23.73], [1.45, 2.51, 23.73], [-0.0, 5.01, 23.73], [2.9, 1.66, 24.89], [2.9, 3.32, 26.0], [1.48, 0.81, 25.96], [4.3, 0.81, 25.96], [0.0, 3.37, 26.14], [0.01, 0.04, 27.45], [-0.01, 1.73, 28.06], [1.53, 4.1, 28.39], [4.29, 4.13, 28.4], [2.91, 1.68, 28.32], [2.9, 8.36, 7.13], [0.0, 8.39, 7.39], [4.31, 5.84, 7.38], [1.47, 5.82, 7.39], [2.89, 5.01, 8.2], [-0.0, 6.69, 9.44], [2.89, 6.73, 9.7], [-1.48, 9.17, 9.7], [1.49, 9.17, 9.7], [2.89, 8.36, 10.74], [2.89, 5.01, 11.97], [1.45, 7.52, 11.97], [-1.45, 7.52, 11.97], [2.89, 10.03, 11.97], [-0.0, 6.68, 13.21], [-0.0, 8.33, 14.24], [4.36, 5.86, 14.24], [1.43, 5.86, 14.24], [2.89, 8.36, 14.43], [2.89, 5.01, 15.71], [2.89, 6.66, 16.53], [-1.43, 9.2, 16.53], [1.43, 9.2, 16.53], [-0.0, 6.68, 17.01], [2.89, 8.36, 18.69], [-0.0, 8.38, 19.17], [4.32, 5.84, 19.17], [1.47, 5.84, 19.17], [2.89, 5.01, 19.99], [-0.0, 6.68, 21.27], [2.89, 6.71, 21.47], [-1.47, 9.18, 21.47], [1.47, 9.18, 21.47], [2.89, 8.36, 22.49], [2.89, 5.01, 23.73], [1.45, 7.52, 23.73], [-1.45, 7.52, 23.73], [2.89, 10.03, 23.73], [0.0, 6.69, 24.9], [0.0, 8.33, 26.03], [4.36, 5.87, 26.04], [1.42, 5.86, 26.04], [2.89, 8.34, 26.25], [2.9, 4.97, 27.47], [2.87, 6.56, 28.46], [-1.39, 9.25, 28.41], [1.4, 9.27, 28.41], [0.01, 6.73, 28.34], [0.0, 13.37, 7.13], [2.9, 13.4, 7.39], [1.41, 10.85, 7.38], [-1.42, 10.84, 7.39], [-0.0, 10.03, 8.2], [2.89, 11.7, 9.44], [-0.0, 11.74, 9.7], [1.41, 14.18, 9.7], [-1.41, 14.18, 9.7], [0.0, 13.37, 10.74], [-0.0, 10.03, 11.97], [-1.45, 12.53, 11.97], [1.45, 12.53, 11.97], [-0.0, 15.04, 11.97], [2.89, 11.7, 13.21], [2.89, 13.34, 14.24], [1.47, 10.87, 14.24], [-1.47, 10.87, 14.24], [-0.0, 13.37, 14.43], [-0.0, 10.03, 15.71], [-0.0, 11.67, 16.53], [1.47, 14.22, 16.53], [-1.47, 14.22, 16.53], [2.89, 11.7, 17.01], [-0.0, 13.37, 18.69], [2.89, 13.39, 19.17], [1.43, 10.85, 19.17], [-1.43, 10.85, 19.17], [-0.0, 10.03, 19.99], [2.89, 11.7, 21.27], [-0.0, 11.72, 21.47], [1.43, 14.19, 21.47], [-1.43, 14.19, 21.47], [-0.0, 13.37, 22.49], [-0.0, 10.03, 23.73], [-1.45, 12.53, 23.73], [1.45, 12.53, 23.73], [-0.0, 15.04, 23.73], [2.9, 11.7, 24.9], [2.9, 13.33, 26.05], [1.47, 10.86, 26.01], [-1.48, 10.85, 26.01], [0.0, 13.41, 26.21], [0.0, 10.08, 27.44], [-0.02, 11.73, 28.25], [1.48, 14.35, 28.43], [-1.46, 14.37, 28.42], [2.89, 11.68, 28.37], [2.93, 7.8, 40.87], [1.48, 6.29, 39.58], [2.93, 7.79, 38.02], [1.48, 6.29, 36.56], [2.93, 7.79, 35.1], [1.49, 6.3, 33.59], [2.92, 7.92, 32.18], [1.68, 6.36, 30.73], [0.04, 7.8, 40.87], [4.38, 6.29, 39.58], [0.04, 7.79, 38.02], [4.38, 6.29, 36.56], [0.04, 7.79, 35.09], [4.37, 6.3, 33.58], [0.04, 7.81, 32.07], [4.18, 6.34, 30.75], [2.93, 10.8, 40.87], [1.48, 9.3, 39.58], [2.93, 10.8, 38.02], [1.48, 9.3, 36.56], [2.93, 10.81, 35.09], [1.48, 9.3, 33.61], [2.93, 10.76, 32.03], [1.48, 9.25, 30.54], [0.04, 10.8, 40.87], [-1.41, 9.3, 39.58], [0.04, 10.8, 38.02], [-1.41, 9.3, 36.56], [0.03, 10.81, 35.1], [-1.41, 9.3, 33.61], [0.03, 10.65, 32.12], [-1.43, 9.24, 30.55], [2.93, 13.81, 40.87], [1.48, 12.31, 39.58], [2.93, 13.81, 38.02], [1.48, 12.31, 36.56], [2.93, 13.83, 35.05], [1.48, 12.28, 33.58], [2.93, 13.77, 32.17], [1.31, 12.33, 30.78], [0.04, 13.81, 40.87], [-1.41, 12.31, 39.58], [0.04, 13.81, 38.02], [-1.41, 12.31, 36.56], [0.04, 13.84, 35.06], [-1.41, 12.28, 33.58], [0.03, 13.89, 32.23], [-1.23, 12.33, 30.76], [0.04, 1.78, 40.87], [4.38, 0.27, 39.58], [0.04, 1.78, 38.02], [4.38, 0.27, 36.56], [0.03, 1.79, 35.09], [4.39, 0.35, 33.53], [0.03, 1.78, 31.83], [1.51, 14.99, 30.55], [2.93, 1.78, 40.87], [1.48, 0.27, 39.58], [2.93, 1.78, 38.02], [1.48, 0.27, 36.56], [2.93, 1.79, 35.07], [1.47, 0.35, 33.53], [2.93, 1.79, 31.82], [-1.45, 14.99, 30.55], [0.04, 4.79, 40.87], [4.38, 3.28, 39.58], [0.04, 4.79, 38.02], [4.38, 3.28, 36.56], [0.04, 4.76, 35.05], [4.39, 3.23, 33.5], [0.04, 4.86, 32.1], [4.43, 3.58, 30.5], [2.93, 4.79, 40.87], [1.48, 3.28, 39.58], [2.93, 4.79, 38.02], [1.48, 3.28, 36.56], [2.93, 4.75, 35.05], [1.46, 3.23, 33.5], [2.92, 4.71, 32.17], [1.42, 3.57, 30.5]], "relaxed_positions_A": [[0.0, 3.35, 7.13], [2.9, 3.38, 7.39], [1.41, 0.83, 7.38], [4.37, 0.81, 7.39], [5.79, 0.0, 8.2], [2.89, 1.67, 9.44], [-0.0, 1.72, 9.7], [1.41, 4.15, 9.7], [4.38, 4.16, 9.7], [0.0, 3.34, 10.74], [0.0, 0.0, 11.97], [4.34, 2.51, 11.97], [1.45, 2.51, 11.97], [0.0, 5.01, 11.97], [2.89, 1.67, 13.21], [2.89, 3.32, 14.24], [1.47, 0.85, 14.24], [4.32, 0.85, 14.24], [0.0, 3.34, 14.43], [0.0, 0.0, 15.71], [0.0, 1.65, 16.53], [1.47, 4.19, 16.53], [4.32, 4.19, 16.53], [2.89, 1.67, 17.01], [0.0, 3.34, 18.69], [2.89, 3.37, 19.17], [1.43, 0.82, 19.17], [4.36, 0.82, 19.17], [0.0, 0.0, 19.99], [2.89, 1.67, 21.27], [0.0, 1.7, 21.47], [1.43, 4.17, 21.47], [4.36, 4.17, 21.47], [0.0, 3.34, 22.49], [0.0, 0.0, 23.73], [4.34, 2.51, 23.73], [1.45, 2.51, 23.73], [0.0, 5.01, 23.73], [2.9, 1.66, 24.91], [2.9, 3.31, 26.0], [1.48, 0.83, 25.97], [4.3, 0.81, 25.95], [-0.01, 3.37, 26.17], [0.04, 0.04, 27.46], [-0.07, 1.72, 28.1], [1.53, 4.06, 28.4], [4.32, 4.22, 28.37], [2.95, 1.69, 28.36], [2.9, 8.36, 7.13], [0.0, 8.39, 7.39], [4.31, 5.84, 7.38], [1.47, 5.82, 7.39], [2.89, 5.01, 8.2], [-0.0, 6.69, 9.44], [2.89, 6.73, 9.7], [-1.48, 9.17, 9.7], [1.49, 9.17, 9.7], [2.89, 8.36, 10.74], [2.89, 5.01, 11.97], [1.45, 7.52, 11.97], [-1.45, 7.52, 11.97], [2.89, 10.03, 11.97], [0.0, 6.68, 13.21], [0.0, 8.33, 14.24], [4.36, 5.86, 14.24], [1.43, 5.86, 14.24], [2.89, 8.36, 14.43], [2.89, 5.01, 15.71], [2.89, 6.66, 16.53], [-1.43, 9.2, 16.53], [1.43, 9.2, 16.53], [0.0, 6.68, 17.01], [2.89, 8.36, 18.69], [0.0, 8.38, 19.17], [4.32, 5.84, 19.17], [1.47, 5.84, 19.17], [2.89, 5.01, 19.99], [0.0, 6.68, 21.27], [2.89, 6.71, 21.47], [-1.47, 9.18, 21.47], [1.47, 9.18, 21.47], [2.89, 8.36, 22.49], [2.89, 5.01, 23.73], [1.45, 7.52, 23.73], [-1.45, 7.52, 23.73], [2.89, 10.03, 23.73], [-0.01, 6.69, 24.93], [0.01, 8.33, 26.03], [4.35, 5.88, 26.02], [1.4, 5.83, 26.01], [2.87, 8.35, 26.27], [2.86, 4.98, 27.48], [2.73, 6.6, 28.35], [-1.41, 9.22, 28.4], [1.41, 9.3, 28.42], [-0.05, 6.74, 28.42], [0.0, 13.37, 7.13], [2.9, 13.4, 7.39], [1.41, 10.85, 7.38], [-1.42, 10.84, 7.39], [-0.0, 10.03, 8.2], [2.89, 11.7, 9.44], [-0.0, 11.74, 9.7], [1.41, 14.18, 9.7], [-1.41, 14.18, 9.7], [0.0, 13.37, 10.74], [0.0, 10.03, 11.97], [-1.45, 12.53, 11.97], [1.45, 12.53, 11.97], [0.0, 15.04, 11.97], [2.89, 11.7, 13.21], [2.89, 13.34, 14.24], [1.47, 10.87, 14.24], [-1.47, 10.87, 14.24], [0.0, 13.37, 14.43], [0.0, 10.03, 15.71], [0.0, 11.67, 16.53], [1.47, 14.22, 16.53], [-1.47, 14.22, 16.53], [2.89, 11.7, 17.01], [0.0, 13.37, 18.69], [2.89, 13.39, 19.17], [1.43, 10.85, 19.17], [-1.43, 10.85, 19.17], [0.0, 10.03, 19.99], [2.89, 11.7, 21.27], [0.0, 11.72, 21.47], [1.43, 14.19, 21.47], [-1.43, 14.19, 21.47], [0.0, 13.37, 22.49], [0.0, 10.03, 23.73], [-1.45, 12.53, 23.73], [1.45, 12.53, 23.73], [0.0, 15.04, 23.73], [2.9, 11.69, 24.93], [2.92, 13.33, 26.04], [1.46, 10.88, 26.01], [-1.49, 10.84, 25.99], [0.01, 13.4, 26.24], [-0.02, 10.08, 27.47], [-0.1, 11.72, 28.27], [1.51, 14.3, 28.39], [-1.42, 14.41, 28.44], [2.87, 11.69, 28.44], [2.99, 7.77, 40.93], [1.54, 6.26, 39.64], [2.99, 7.77, 38.08], [1.54, 6.26, 36.62], [2.99, 7.76, 35.16], [1.56, 6.29, 33.65], [2.95, 7.92, 32.2], [1.77, 6.31, 30.75], [0.1, 7.77, 40.93], [4.44, 6.26, 39.64], [0.1, 7.77, 38.08], [4.44, 6.26, 36.62], [0.09, 7.75, 35.14], [4.43, 6.27, 33.61], [0.13, 7.8, 32.12], [4.3, 6.2, 30.9], [2.99, 10.78, 40.93], [1.54, 9.27, 39.64], [2.99, 10.78, 38.08], [1.54, 9.27, 36.62], [2.99, 10.79, 35.14], [1.53, 9.29, 33.67], [3.01, 10.73, 32.09], [1.49, 9.29, 30.59], [0.1, 10.78, 40.93], [-1.35, 9.27, 39.64], [0.1, 10.78, 38.08], [-1.35, 9.27, 36.62], [0.09, 10.78, 35.16], [-1.36, 9.26, 33.67], [0.06, 10.61, 32.18], [-1.38, 9.19, 30.59], [2.99, 13.79, 40.93], [1.54, 12.28, 39.64], [2.99, 13.78, 38.08], [1.54, 12.28, 36.62], [2.99, 13.79, 35.11], [1.53, 12.26, 33.61], [3.06, 13.77, 32.25], [1.37, 12.37, 30.89], [0.1, 13.79, 40.93], [-1.35, 12.28, 39.64], [0.1, 13.78, 38.08], [-1.35, 12.28, 36.62], [0.1, 13.81, 35.11], [-1.34, 12.25, 33.64], [0.04, 13.88, 32.31], [-1.15, 12.28, 30.79], [0.1, 1.75, 40.93], [4.44, 0.25, 39.64], [0.1, 1.75, 38.08], [4.44, 0.25, 36.62], [0.09, 1.76, 35.17], [4.46, 0.32, 33.56], [0.1, 1.75, 31.86], [1.57, 14.83, 30.55], [2.99, 1.75, 40.93], [1.54, 0.25, 39.64], [2.99, 1.75, 38.08], [1.54, 0.25, 36.62], [3.01, 1.76, 35.14], [1.52, 0.34, 33.6], [2.99, 1.76, 31.91], [-1.35, 15.02, 30.59], [0.1, 4.76, 40.93], [4.44, 3.25, 39.64], [0.1, 4.76, 38.08], [4.44, 3.26, 36.62], [0.1, 4.75, 35.11], [4.47, 3.2, 33.55], [0.19, 4.78, 32.23], [4.5, 3.75, 30.51], [2.99, 4.76, 40.93], [1.54, 3.25, 39.64], [2.99, 4.76, 38.08], [1.54, 3.26, 36.62], [2.99, 4.72, 35.11], [1.53, 3.17, 33.59], [2.93, 4.65, 32.27], [1.52, 3.5, 30.56]], "largest_force_eV_per_A": 0.065}, "notes_on_the_results": {"warnings": ["The Fermi level has reached r²SCAN's own conduction band, whose carriers hold it back, so the barriers are less sure. The edges are read just behind the relaxed atoms."]}, "run_times": ["structure search with the learned potential PET-MAD and D3 (224 atoms): 444 s on 16 vCPUs (AMD EPYC).", "r²SCAN+rVV10 potentials and edges of a bulk crystal in our DFT code (24 atoms): 6 s on 16 vCPUs (AMD EPYC).", "HSE06 band edges of a bulk crystal in our DFT code (24 atoms): 9 s on 60 vCPUs (AMD EPYC).", "r²SCAN+rVV10 relaxation of a slab in our DFT code, 5 runs (80 to 224 atoms): 104 to 2,066 s each on 16 vCPUs (AMD EPYC, Intel Xeon).", "r²SCAN+rVV10 single point of a slab in our DFT code, 2 runs (224 atoms): 227 to 524 s each on 60 vCPUs (AMD EPYC, Intel Xeon).", "r²SCAN+rVV10 single point of a slab in our DFT code, 3 runs (80 to 144 atoms): 34 to 356 s each on 16 vCPUs (AMD EPYC, Intel Xeon)."]}